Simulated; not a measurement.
{"property": "nucleation of a metal on a surface: a small cluster, flat against heaped", "metal": "Au", "atoms": 3, "substrate": "monolayer MoS₂", "series": ["Au clusters on monolayer MoS₂, by the number of atoms", "Clusters of 3 atoms on monolayer MoS₂, by the metal", "Clusters of 3 Au atoms, by the substrate"], "slab": "It's one free-standing layer. Its cell has 48 atoms.", "method": "Plane-wave PAW DFT, with a dipole correction, a 2×2 k-mesh and 0.03 eV of Gaussian smearing, from which the energies are extrapolated to none. r²SCAN+rVV10 (cutoff 450 eV) chose the structures. PBEsol (420 eV) and rev-vdW-DF2 (420 eV) relaxed those again wherever they give a value, with no wider search. Each of these has its own lattice constant. In the DFT code each final energy had a search for lower electronic states with collinear spins, which doesn't try every magnetic order. There is no spin–orbit, zero-point or thermal term, and no vibrations were calculated. The free atom is in each method's lowest state, which needn't be the real atom's.", "search": "The learned potentials PET-MAD-S v1.6.0 and PET-OMat-S v1.0.0 (with D3) and a third one relaxed 402 random, grown and altered starts, and any that split or came within 4.3 Å of its periodic image was dropped. r²SCAN+rVV10 at 450 eV on a 1×1 k-mesh shifted off Γ began to relax 10 of their low structures, and went on with 5, of which 2 had the full settings. A potential also chose some of the relaxations' steps, but every structure here ends on DFT's own forces (at most 0.06 eV/Å, or 0.08 in the other relaxed methods).", "definitions": "A cluster is heaped if an atom sits on top of others, or stands over 1.2 Å above one and clearly further from the slab, so an upright one counts. Any other is called flat, and can be tilted, puckered or even three-dimensional. Either may be a saddle. One under which a bond of the slab has parted counts apart, as reacted. Reactions, alloying and defects weren't searched for. But for their difference, the energies are of the lower of flat and heaped, and a positive binding is a gain.", "known_errors": "This method missed our own marks against measurements. In r²SCAN+rVV10, dimers' binding on metals had a median error of 47% (0.09 eV; always guessing the measured median gives 34%), too strong in 6 of 14, with the right sign in 10 of 11 changes over 0.1 eV. Lone atoms' binding, nearly all on metals, had a median error of 26% (0.53 eV; always guessing the measured median gives 15%), too strong in 21 of 26, with the right sign in 48 of 62 changes over 0.1 eV. Whether the flat cluster of six is the lower gave the observed wetting in 50 of 59 pairs, and wrongly said 'wets' in 9 and 'does not wet' in 0, while guessing that metals alone are wetted gets 50. No nitride, silica or passivated face was among these. A search of twice the effort from another seed, on 25 random pairs of this sort, ended over 0.1 eV lower for 8 of 129 structures and as much higher for 1 (by at most 1.2 eV, or 11% of that one's binding against free atoms). It found 6 forms that the first hadn't, and missed 3. With a denser mesh (and a metal one layer thicker) or a wider sheet, the binding per atom of 12 clusters of four against free atoms moved by at most 0.09 eV (2%). Heaped less flat moved by at most 0.11 eV (10% of its mean size), but for one case whose new search missed the lowest heap, by 2.0 eV.", "energies_eV": {"binding per atom, against lone adatoms": {"r²SCAN+rVV10": 1.06, "PBEsol": 1.11, "rev-vdW-DF2": 0.99}, "binding of the last atom, against a lone adatom": {"r²SCAN+rVV10": 1.25, "PBEsol": 1.28, "rev-vdW-DF2": 1.07}, "energy per atom over the bulk metal": {"r²SCAN+rVV10": 1.72, "PBEsol": 1.63, "rev-vdW-DF2": 1.48}, "binding per atom, against free atoms": {"r²SCAN+rVV10": 2.1, "PBEsol": 2.1, "rev-vdW-DF2": 1.89}}, "agreement_on_the_sign": {"binding per atom, against lone adatoms": "all 3 methods agree"}, "forms_not_found": {"flat": "Of the flat structures that r²SCAN+rVV10 followed, 2 became heaped."}, "structures_in_r²SCAN+rVV10": {"surface_cell_ang": [[12.69, 0.0], [6.34, 10.99]], "heaped": {"shape": "planar", "raised_atoms": 1, "distances_between_neighbours_ang": [2.58, 2.58, 2.8], "each_atom's_nearest_in_the_slab_ang": ["S 2.30", "S 4.74", "S 2.30"], "heights_over_the_clean_slab's_highest_atom_but_H_ang": [2.27, 4.44, 2.27], "largest_move_of_a_slab_atom_but_H_ang": 0.03, "bader_charge_e": 0.05, "atoms'_Hirshfeld_moments_muB": [0.2, 0.1, 0.2], "moment_of_the_cell_muB": 1.0, "highest_filled_and_lowest_empty_level_on_the_mesh_from_the_vacuum_eV": [-4.4, -4.19], "binding_within_the_cluster_lifted_off_and_frozen_eV": 3.98, "binding_of_that_frozen_cluster_to_the_slab_eV": 2.32, "distance_to_its_periodic_image_ang": 9.9, "atoms_from_its_middle_ang": ["Au -1.40 -0.01 -0.72", "Au 0.00 0.02 1.45", "Au 1.40 -0.01 -0.72"], "nearest_slab_atoms_ang": ["S 1.61 -0.08 -3.01", "S -1.62 -0.08 -3.01"]}}, "lone_adatom": {"binding_against_the_free_atom_eV": {"r²SCAN+rVV10": 1.04, "PBEsol": 0.99, "rev-vdW-DF2": 0.9}, "in_r²SCAN+rVV10": {"each_atom's_nearest_in_the_slab_ang": ["S 2.31"], "heights_over_the_clean_slab's_highest_atom_but_H_ang": [2.28], "largest_move_of_a_slab_atom_but_H_ang": 0.03, "bader_charge_e": -0.06, "atoms'_Hirshfeld_moments_muB": [0.6], "moment_of_the_cell_muB": 1.0, "highest_filled_and_lowest_empty_level_on_the_mesh_from_the_vacuum_eV": [-5.3, -4.57]}}, "free_atom's_unpaired_electrons": {"r²SCAN+rVV10": 1.0, "PBEsol": 1.0, "rev-vdW-DF2": 1.0, "HSE06+D3(BJ)": 1.0}, "bulk_metal_cohesive_energy_eV": {"r²SCAN+rVV10": 3.82, "PBEsol": 3.73, "rev-vdW-DF2": 3.37}, "clean_slab_in_r²SCAN+rVV10": {"band_edges_from_the_vacuum_on_a_3x3_mesh_through_Gamma_eV": [-6.16, -4.39]}, "other_runs": "Those of the lone adatom, the clean slab and the other references are in this pair's record of two atoms, and each smaller cluster's in its own.", "run_times": ["relaxations with a learned potential, and not DFT, 3 runs (51 atoms): 1 to 7 s each on one shared H100.", "search for a cluster's structures on the learned potential PET-MAD-S v1.6.0 (51 atoms): 148 s on 8 vCPUs (Intel Xeon).", "search for a cluster's structures on the learned potential PET-OMat-S v1.0.0 (51 atoms): 200 s on 8 vCPUs (AMD EPYC).", "r²SCAN+rVV10 points of a first look at a cluster (first steps chosen on PET-MAD-S v1.6.0, corrected to them), in the DFT code, 3 runs (51 atoms): 57 to 62 s each on 8 vCPUs (AMD EPYC).", "r²SCAN+rVV10 points of a first look at a cluster (first steps chosen on PET-OMat-S v1.0.0, corrected to them), in the DFT code, 2 runs (51 atoms): 63 to 65 s each on 8 vCPUs (AMD EPYC).", "r²SCAN+rVV10 points of a first look at a cluster, in the DFT code, 5 runs (51 atoms): 47 to 63 s each on 8 vCPUs (AMD EPYC).", "r²SCAN+rVV10 points that relax a cluster (first steps chosen on PET-OMat-S v1.0.0, corrected to them), in the DFT code (51 atoms): 159 s on 8 vCPUs (AMD EPYC).", "r²SCAN+rVV10 points that relax a cluster (first steps chosen on PET-MAD-S v1.6.0, corrected to them), in the DFT code, 2 runs (51 atoms): 37 to 49 s each on 8 vCPUs (AMD EPYC).", "r²SCAN+rVV10 points that relax a cluster, in the DFT code (51 atoms): 116 s on 8 vCPUs (AMD EPYC).", "r²SCAN+rVV10 points that relax a cluster, with the search for lower states (first steps chosen on PET-OMat-S v1.0.0, corrected to them), in the DFT code (51 atoms): 279 s on 16 vCPUs (AMD EPYC).", "r²SCAN+rVV10 points that relax a cluster, with the search for lower states (first steps chosen on PET-MAD-S v1.6.0, corrected to them), in the DFT code (51 atoms): 167 s on 16 vCPUs (AMD EPYC).", "PBEsol points that relax a cluster, with the search for lower states (first steps chosen on PET-OMat-S v1.0.0, corrected to them), in the DFT code (51 atoms): 186 s on 16 vCPUs (AMD EPYC).", "rev-vdW-DF2 points that relax a cluster, with the search for lower states (first steps chosen on PET-OMat-S v1.0.0, corrected to them), in the DFT code (51 atoms): 194 s on 16 vCPUs (AMD EPYC).", "r²SCAN+rVV10 single points of a cluster lifted off its slab, with the search for lower states, in the DFT code (3 atoms): 39 s on 8 vCPUs (AMD EPYC)."]}